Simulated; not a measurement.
{"property": "how strain changes a point defect's energies", "host": "rhombohedral LaAlO3", "formula": "LaAlO3", "defect": "Mg on a site of Al paired with an interstitial H", "symbol": "Mg_Al–H_i", "method": "Plane-wave PAW DFT, in a supercell of 160 sites with one k-point away from Γ, Gaussian smearing of 0.01 eV and no symmetry, at 0 K and without vibrations, dispersion or spin–orbit coupling. Each charge starts from its own lowest site, structure and spin, which a search of many sites, rebonded shapes and random moves had found in r²SCAN and HSE06, without strain and with an older build. HSE06 relaxed the atoms to 0.005 eV/Å without strain, and to 0.01 at each strain of the series. DD-r²SCAN, r²SCAN and HSEsol each moved the atoms again, without strain. Each method has its own lattice and elastic constants, and its cutoff's middle is 510 eV in HSE06, 570 eV in DD-r²SCAN, 570 eV in r²SCAN and 570 eV in HSEsol. DD-r²SCAN is a dielectric-dependent global hybrid on r²SCAN, whose 22.6% of exact exchange is the inverse of r²SCAN's optical permittivity. Each relaxed cell was searched for lower electronic states, with an open shell's net spin held. A strained one starts from the unstrained structure and magnetic order, so another form may come lower under strain. Dipoles come from the stress less the perfect supercell's, averaged over the defect's own symmetry. Charged formation energies have Kumagai and Oba's correction, with r²SCAN's static permittivity and its slope in the strain. Their dipoles take the band edge's own slope, in place of the program's estimated offset.", "known_error": "Against measurements, and as a share of their mean size, HSE06 missed the volumes of 12 dopants in Si, Ge, GaAs and diamond by 20% on average, the pressure shifts of 16 levels in Si, Ge, GaAs and InP by 19%, and the traceless dipoles of 6 defects in Si and diamond by 26%, with every clear sign right. Most of those levels' shifts are largely the band's own. No other host was checked, and so no oxide or nitride.", "definitions": "Strain and stress are positive in tension. The conventional cell's a lies along x and its b in the plane of x and y, and tensors are listed as xx, yy, zz, yz, xz and xy. The elastic dipole is minus the formation energy's slope in the strain, with the atoms' chemical potentials fixed. The relaxation volume is that energy's slope in the pressure, where 1 Å³ is 6.24 meV/GPa. It's the crystal's change of volume at a fixed number of sites. An atom's listed neighbours are only its nearest, and may leave out bonds that are over about a tenth longer. A charged defect's values depend on where its electrons go, and have the Fermi level tied to the valence band's top unless they name the conduction band. Where a strain splits either edge, dipoles and slopes take its mean, while the series takes the highest valence state and the lowest conduction one. Under biaxial strain the crystal is a film on the named plane with a free face, and under uniaxial stress a bar along the named direction with free sides, both by linear elasticity. Slopes are for the printed orientation under each equivalent plane or direction. The series takes at each sign the one that lowers the energy most, as if the defect could turn. Each charge is oriented and turned by itself, so the difference of two charges' printed slopes needn't be a level's. The values hold only for the printed form and its copies under the host's symmetry. Any form on an unlike site or along an unlike bond wasn't strained, though it can lie close in energy and have slopes of the other sign.", "notes": ["This host's stress is far from linear in a strain of 1%, so its elastic constants, and the volumes and slopes that rest on them, are rough.", "By the search it can also take the charge +2, at which it wasn't strained.", "All the methods share a supercell and k-point that needn't have the host's symmetry. Where an unpaired electron has nearly equal orbitals to choose from, that can pick one or turn the dipole.", "r²SCAN has no value for the charge +1, since a carrier spread over the supercell.", "The series has no value for the charge +1 at a biaxial strain of -2% and a biaxial strain of -1%, since the whole supercell distorted, so the strained host may not be stable around it.", "The series has no value for the charge 0 at a biaxial strain of -2% and a biaxial strain of -1%, since the whole supercell distorted, so the strained host may not be stable around it.", "At a uniaxial strain of +1% in HSE06, the charge -2 may have changed its form, as its energy is 17 meV higher than the stresses account for.", "The series has no value for the charge -2 at a biaxial strain of -2%, since the whole supercell distorted, so the strained host may not be stable around it."], "host_crystal": {"space_group": "R-3c", "a_b_c_Å": {"HSE06": [5.359, 5.359, 13.07], "DD-r²SCAN": [5.341, 5.341, 13.046], "r²SCAN": [5.369, 5.369, 13.111], "HSEsol": [5.32, 5.32, 12.979]}, "volume_per_atom_Å3": {"HSE06": 10.83, "DD-r²SCAN": 10.74, "r²SCAN": 10.91, "HSEsol": 10.6}, "bulk_modulus_GPa": {"HSE06": 200, "DD-r²SCAN": 211, "r²SCAN": 200, "HSEsol": 211}, "elastic_constants_in_HSE06_GPa": {"C11": 333, "C12": 166, "C13": 95, "C14": 47, "C24": -47, "C33": 425, "C44": 115, "C56": 47, "C66": 83}, "band_gap_eV": {"HSE06": 5.46, "DD-r²SCAN": 6.22, "r²SCAN": 4.39, "HSEsol": 5.35}, "gap_under_pressure_meV_per_GPa": {"HSE06": -9.1, "DD-r²SCAN": -8.3, "r²SCAN": -5.9, "HSEsol": -11.1}, "dipole_to_add_per_unit_charge_for_the_conduction_band_in_HSE06_eV": [-3.9, -3.9, 2.6, 0.0, 0.0, 0.0]}, "states": [{"charge": 1, "net_spin_μB": 1, "structure_in_HSE06": {"point_group_within_0.04_Å": "1", "in_words": "One Mg has 1 H at 1.89 Å and 6 O at 1.91 to 2.12 Å, and lies on a site of Al, which in the perfect crystal has 6 neighbours at a mean 1.90 Å. One H lies between the sites, with 1 O at 0.98 Å. The largest moments, in μB, are 0.41 on O and 0.40 on O.", "nearest_atoms_Å": ["Mg -0.28 -0.87 -0.26", "H 0.26 0.87 0.26", "O -0.44 0.83 0.94", "O 1.04 0.35 -1.18", "O 0.08 -2.39 -1.35", "O -1.50 -1.81 0.92", "O -1.75 -0.14 -1.34", "O 1.32 -1.28 1.06", "O 2.57 -0.75 2.96"]}, "Bader_charges_and_volumes_in_HSE06": "Mg +1.74 e and 4.1 Å³; H +0.55 e and 1.2 Å³; the perfect host's Al +2.59 e and 3.1 Å³; the perfect host's La +2.19 e and 16.3 Å³; the perfect host's O -1.59 e and 11.6 Å³", "elastic_dipole_eV": {"HSE06": [15.6, 17.4, 8.4, -4.0, 0.2, -2.0], "DD-r²SCAN": [16.6, 17.4, 8.4, -4.4, 0.1, -1.9], "HSEsol": [15.7, 17.2, 8.0, -4.3, 0.6, -2.2]}, "relaxation_volume_Å3": {"HSE06": 11.2, "DD-r²SCAN": 10.9, "HSEsol": 10.5}, "relaxation_volume_with_the_Fermi_level_at_the_conduction_band_Å3": {"HSE06": 9.7, "DD-r²SCAN": 9.5, "HSEsol": 8.7}, "slopes_of_the_formation_energy": {"meV_per_%_of_biaxial_strain": {"(0 0 1)": {"HSE06": -292, "DD-r²SCAN": -304, "HSEsol": -292}}, "meV_per_%_of_strain_under_uniaxial_stress": {"[1 0 0]": {"HSE06": -76, "DD-r²SCAN": -92, "HSEsol": -73}, "[1 1 0]": {"HSE06": -30, "DD-r²SCAN": -35, "HSEsol": -9}, "[0 1 0]": {"HSE06": -87, "DD-r²SCAN": -87, "HSEsol": -79}}}}, {"charge": 0, "net_spin_μB": 0, "structure_in_HSE06": {"point_group_within_0.1_Å": "1", "in_words": "One Mg has 1 H at 1.89 Å and 6 O at 1.91 to 2.10 Å, and lies on a site of Al, which in the perfect crystal has 6 neighbours at a mean 1.90 Å. One H lies between the sites, with 1 O at 0.98 Å.", "nearest_atoms_Å": ["Mg -0.26 -0.88 -0.25", "H 0.24 0.88 0.25", "O -0.44 0.84 0.95", "O 1.03 0.39 -1.18", "O 0.03 -2.36 -1.42", "O -1.54 -1.79 0.90", "O -1.75 -0.12 -1.33", "O 1.26 -1.38 0.94"]}, "Bader_charges_and_volumes_in_HSE06": "Mg +1.74 e and 4.0 Å³; H +0.55 e and 1.2 Å³", "elastic_dipole_eV": {"HSE06": [14.5, 13.3, 9.9, -2.7, 4.5, -0.9], "DD-r²SCAN": [14.9, 13.3, 10.1, -3.0, 4.8, -1.3], "r²SCAN": [14.2, 13.2, 9.6, -2.8, 4.6, -1.0], "HSEsol": [14.8, 12.7, 9.8, -3.1, 5.1, -1.4]}, "relaxation_volume_Å3": {"HSE06": 10.1, "DD-r²SCAN": 9.7, "r²SCAN": 9.9, "HSEsol": 9.5}, "slopes_of_the_formation_energy": {"meV_per_%_of_biaxial_strain": {"(0 0 1)": {"HSE06": -233, "DD-r²SCAN": -238, "r²SCAN": -231, "HSEsol": -229}}, "meV_per_%_of_strain_under_uniaxial_stress": {"[1 0 0]": {"HSE06": -78, "DD-r²SCAN": -87, "r²SCAN": -77, "HSEsol": -82}, "[1 1 0]": {"HSE06": -1, "DD-r²SCAN": 2, "r²SCAN": 0, "HSEsol": 30}, "[0 1 0]": {"HSE06": -75, "DD-r²SCAN": -83, "r²SCAN": -78, "HSEsol": -74}}}}, {"charge": -2, "net_spin_μB": 0, "structure_in_HSE06": {"point_group_within_0.1_Å": "1", "in_words": "One H lies between the sites, with 2 La at 2.01 Å, 2 O at 2.05 Å, 1 Mg at 2.06 Å and 2 O at 2.33 to 2.36 Å. One Mg has 6 O at 1.99 to 2.07 Å and 1 H at 2.06 Å, and lies on a site of Al, which in the perfect crystal has 6 neighbours at a mean 1.90 Å. The host's other largest moves are O by 0.59 Å, O by 0.37 Å and O by 0.36 Å.", "nearest_atoms_Å": ["H 0.51 0.29 0.84", "Mg -0.53 -0.29 -0.84", "O -2.07 -0.91 0.26", "O 0.96 0.30 -2.01", "La -0.58 -0.35 2.40", "La 2.13 1.27 0.17", "O 0.77 -1.60 0.09", "O -0.77 1.60 -0.07", "O -0.77 -1.98 -2.02", "O -1.86 0.51 -2.20", "O 0.86 2.12 2.29", "O 2.02 -0.41 2.46", "O -2.08 3.68 0.36"]}, "Bader_charges_and_volumes_in_HSE06": "H -0.53 e and 4.7 Å³; Mg +1.74 e and 4.2 Å³", "elastic_dipole_eV": {"HSE06": [11.1, 25.1, 21.6, -0.5, 1.0, -9.7], "DD-r²SCAN": [12.8, 25.5, 20.5, -0.3, 1.1, -8.9], "r²SCAN": [11.6, 24.1, 19.7, -0.2, 1.2, -8.7], "HSEsol": [10.9, 24.8, 21.2, -0.4, 1.1, -9.6]}, "relaxation_volume_Å3": {"HSE06": 15.4, "DD-r²SCAN": 14.8, "r²SCAN": 14.7, "HSEsol": 14.4}, "relaxation_volume_with_the_Fermi_level_at_the_conduction_band_Å3": {"HSE06": 18.3, "DD-r²SCAN": 17.5, "r²SCAN": 16.6, "HSEsol": 17.9}, "slopes_of_the_formation_energy": {"meV_per_%_of_biaxial_strain": {"(0 0 1)": {"HSE06": -265, "DD-r²SCAN": -292, "r²SCAN": -269, "HSEsol": -259}}, "meV_per_%_of_strain_under_uniaxial_stress": {"[1 0 0]": {"HSE06": 48, "DD-r²SCAN": 27, "r²SCAN": 35, "HSEsol": 62}, "[1 1 0]": {"HSE06": 25, "DD-r²SCAN": 7, "r²SCAN": 15, "HSEsol": 39}, "[0 1 0]": {"HSE06": -248, "DD-r²SCAN": -240, "r²SCAN": -232, "HSEsol": -245}}}}], "levels": [{"transition": "(+1/0)", "above_the_valence_band_eV": {"HSE06": 0.21, "DD-r²SCAN": 0.59, "HSEsol": 0.16}, "growth_of_its_distance_from_the_valence_band_meV_per_GPa": {"HSE06": -7, "DD-r²SCAN": -7, "HSEsol": -6}, "growth_of_its_distance_from_the_conduction_band_meV_per_GPa": {"HSE06": -2, "DD-r²SCAN": -1, "HSEsol": -5}}, {"transition": "(0/-2)", "above_the_valence_band_eV": {"HSE06": 4.47, "DD-r²SCAN": 4.97, "r²SCAN": 3.61, "HSEsol": 4.54}, "growth_of_its_distance_from_the_valence_band_meV_per_GPa": {"HSE06": 16, "DD-r²SCAN": 16, "r²SCAN": 15, "HSEsol": 15}, "growth_of_its_distance_from_the_conduction_band_meV_per_GPa": {"HSE06": -26, "DD-r²SCAN": -24, "r²SCAN": -21, "HSEsol": -26}}], "agreement_of_the_methods": "Each of the defect's volumes and slopes has 3 to 4 methods. Of the 21 that aren't close to zero, they differ on the sign of 1 (the uniaxial slope for the charge 0 on [1 1 0]), and their range is a median 10% of the largest size. They agree on the order of the charges' volumes.", "series_in_HSE06": {"hydrostatic_pressure": {"volume_change_%": [-1.5, 0.0, 1.5], "pressure_GPa": [3.1, 0.0, -2.89], "band_gap_eV": [5.426, 5.456, 5.486], "charge_+1": {"change_in_formation_energy_meV": [209, 0, -209], "the_same_at_the_conduction_band_meV": [179, 0, -179], "mean_distance_from_Mg_to_its_1_nearest_H_Å": [1.876, 1.892, 1.91], "mean_distance_from_H_to_its_1_nearest_O_Å": [0.977, 0.977, 0.976]}, "charge_0": {"change_in_formation_energy_meV": [190, 0, -189], "mean_distance_from_Mg_to_its_1_nearest_H_Å": [1.875, 1.892, 1.909], "mean_distance_from_H_to_its_1_nearest_O_Å": [0.98, 0.979, 0.978]}, "charge_-2": {"change_in_formation_energy_meV": [285, 0, -285], "mean_distance_from_H_to_its_2_nearest_La_Å": [1.992, 2.008, 2.024], "mean_distance_from_Mg_to_its_6_nearest_O_Å": [2.022, 2.039, 2.056]}, "(+1/0)_above_the_valence_band_eV": [0.187, 0.207, 0.227], "(0/-2)_above_the_valence_band_eV": [4.514, 4.418]}, "biaxial_strain_on_(0 0 1)": {"strain_%": [-2.0, -1.0, 0.0, 1.0, 2.0], "stress_GPa": [-9.81, -4.72, 0.0, 4.4, 8.5], "volume_change_per_unit_strain": 1.55, "band_gap_eV": [5.244, 5.36, 5.456, 5.516, 5.526], "rise_of_the_valence_top_beyond_its_mean_slope_meV": [13, 3, 0, 23, 87], "charge_+1": {"change_in_formation_energy_meV": [null, null, 0, -276, -517], "the_same_at_the_conduction_band_meV": [null, null, 0, -216, -447], "mean_distance_from_Mg_to_its_1_nearest_H_Å": [null, null, 1.892, 1.898, 1.909], "mean_distance_from_H_to_its_1_nearest_O_Å": [null, null, 0.977, 0.98, 0.983]}, "charge_0": {"change_in_formation_energy_meV": [null, null, 0, -240, -487], "mean_distance_from_Mg_to_its_1_nearest_H_Å": [null, null, 1.892, 1.897, 1.909], "mean_distance_from_H_to_its_1_nearest_O_Å": [null, null, 0.979, 0.982, 0.985]}, "charge_-2": {"change_in_formation_energy_meV": [null, 236, 0, -334, -781], "mean_distance_from_H_to_its_2_nearest_La_Å": [null, 1.981, 2.008, 2.029, 2.047], "mean_distance_from_Mg_to_its_6_nearest_O_Å": [null, 2.015, 2.039, 2.061, 2.084]}, "(+1/0)_above_the_valence_band_eV": [null, null, 0.207, 0.242, 0.237], "(0/-2)_above_the_valence_band_eV": [null, null]}, "uniaxial_stress_along_[1 0 0]_unless_another_is_named": {"strain_%": [-1.0, 0.0, 1.0], "stress_GPa": [-2.82, 0.0, 3.0], "volume_change_per_unit_strain": 0.34, "band_gap_eV": [4.99, 5.456, 5.163], "rise_of_the_valence_top_beyond_its_mean_slope_meV": [78, 0, 32], "charge_+1": {"direction": ["[1 1 0]", null, "[0 1 0]"], "change_in_formation_energy_meV": [128, 0, -32], "the_same_at_the_conduction_band_meV": [-338, 0, -325], "mean_distance_from_Mg_to_its_1_nearest_H_Å": [1.917, 1.892, 1.901], "mean_distance_from_H_to_its_1_nearest_O_Å": [0.973, 0.977, 0.977]}, "charge_0": {"direction": ["[1 1 0]", null, "[1 0 0]"], "change_in_formation_energy_meV": [13, 0, -64], "mean_distance_from_Mg_to_its_1_nearest_H_Å": [1.912, 1.892, 1.9], "mean_distance_from_H_to_its_1_nearest_O_Å": [0.976, 0.979, 0.978]}, "charge_-2": {"direction": ["[1 0 0]", null, "[0 1 0]"], "change_in_formation_energy_meV": [-167, 0, -255], "mean_distance_from_H_to_its_2_nearest_La_Å": [2.0, 2.008, 2.01], "mean_distance_from_Mg_to_its_6_nearest_O_Å": [2.035, 2.039, 2.048]}, "(+1/0)_above_the_valence_band_eV": [0.092, 0.207, 0.175]}}, "run_times": ["HSE06 relaxation and search for lower states of the perfect supercell, in the DFT code (160 atoms): 37 s on one H200.", "HSE06 relaxation and search for lower states, in the DFT code, 3 runs (161 atoms): 33 to 50 s each on one H100.", "HSE06 relaxations and searches for lower states under strain of the perfect supercell, in the DFT code, 5 runs (160 atoms): 50 to 96 s each on one H200.", "HSE06 relaxations and searches for lower states under strain, in the DFT code, 3 runs (161 atoms): 202 to 286 s each on one H100.", "DD-r²SCAN relaxation and search for lower states of the perfect supercell, in the DFT code (160 atoms): 49 s on one H200.", "DD-r²SCAN relaxation and search for lower states, in the DFT code, 3 runs (161 atoms): 45 to 48 s each on one H100.", "r²SCAN relaxation and search for lower states of the perfect supercell, in the DFT code (160 atoms): 339 s on 8 vCPUs (AMD EPYC).", "r²SCAN relaxation and search for lower states, in the DFT code, 3 runs (161 atoms): 219 to 683 s each on 8 vCPUs (AMD EPYC 9755).", "HSEsol relaxation and search for lower states of the perfect supercell, in the DFT code (160 atoms): 37 s on one H200.", "HSEsol relaxation and search for lower states, in the DFT code, 3 runs (161 atoms): 44 to 56 s each on one H100."]}